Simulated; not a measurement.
{"material": "amorphous Si₇₁Ta₂₉ oxide", "family": "silicate, aluminate and oxynitride glasses", "design": {"Al": 0, "Mg": 0, "Sr": 0, "La": 0, "Y": 0, "Sc": 0, "Ta": 29, "Ti": 0, "nitrogen": 0}, "nominal_atomic_percent": {"Si": 22.58, "Ta": 9.22, "O": 68.2}, "method": "One small cell of this glass, which a learned potential quenched from the melt. r²SCAN in the DFT code relaxed the atoms without spin, in a cell whose volume the potential had set, and HSE06 was run on the result. A gap lies between a cell's highest filled and lowest empty levels at Γ, so tail and defect states count. The formation energy is from the elements' crystals and O₂ and N₂ molecules, with no correction. The quench is many orders of magnitude faster than any real melt's, and the glass has no hydrogen or pores, so a deposited film may be denser or lighter. This composition may crystallise or unmix when it is really melted.", "check_against_measurements": "None of these values has been checked against measurements.", "atoms_in_the_cell": {"O": 53, "Si": 19, "Ta": 6}, "shows_crystalline_order": false, "formation_energy_ev_per_atom": -2.933, "r2scan_gap_ev": 4.323, "hse06_gap_ev": 5.512, "relaxation": {"converged": true, "steps": 7, "energy_change_ev": -0.183, "largest_force_left_ev_per_angstrom": 0.023}, "structure_from_the_learned_potential": {"cubic_cell_side_angstrom": 10.751, "positions_angstrom": {"O": [[8.152, 8.566, 2.463], [6.596, 2.951, 4.539], [0.628, 2.27, 10.621], [5.006, 0.307, 8.066], [4.466, 9.312, 10.064], [1.67, 0.142, 6.115], [6.866, 0.614, 9.828], [8.351, 9.56, 8.005], [1.507, 5.505, 5.968], [9.511, 0.513, 10.168], [6.894, 5.47, 5.503], [0.602, 1.61, 3.884], [10.506, 8.483, 4.995], [1.904, 9.484, 3.832], [8.582, 4.158, 6.917], [4.571, 5.263, 9.287], [0.865, 0.72, 8.544], [2.695, 9.632, 8.191], [9.427, 5.826, 4.856], [3.883, 4.056, 7.08], [3.361, 4.87, 0.822], [9.394, 8.798, 0.082], [6.896, 2.554, 1.956], [1.233, 6.818, 3.652], [7.018, 4.989, 2.92], [9.7, 2.535, 8.54], [10.743, 4.507, 2.633], [5.566, 9.149, 1.957], [7.264, 1.88, 7.563], [3.07, 1.151, 4.127], [8.845, 1.934, 3.586], [5.281, 2.722, 8.978], [8.637, 6.945, 6.934], [6.886, 8.668, 10.472], [2.237, 3.791, 4.293], [2.257, 2.607, 1.973], [0.109, 9.209, 7.432], [9.378, 1.578, 6.093], [6.666, 0.426, 3.57], [3.885, 9.679, 5.421], [4.908, 7.031, 0.542], [10.492, 3.559, 5.165], [4.701, 4.771, 4.3], [9.55, 6.574, 1.441], [10.737, 8.732, 2.335], [6.047, 4.643, 0.539], [8.03, 9.352, 5.147], [3.815, 6.869, 5.799], [4.987, 8.538, 7.444], [0.503, 4.899, 0.206], [8.669, 4.234, 0.929], [5.765, 8.2, 4.707], [2.777, 3.343, 9.435]], "Si": [[9.461, 8.167, 1.548], [7.17, 4.111, 1.541], [10.023, 2.114, 4.677], [4.611, 8.295, 5.863], [2.625, 10.502, 4.86], [6.112, 1.383, 8.607], [8.718, 2.559, 7.259], [4.717, 5.486, 0.155], [2.057, 2.308, 3.56], [5.427, 8.567, 0.426], [0.735, 8.377, 3.719], [10.027, 5.058, 1.276], [1.324, 10.271, 7.583], [10.559, 1.512, 9.466], [7.234, 1.937, 3.424], [4.298, 9.636, 8.47], [4.144, 3.815, 8.683], [6.298, 4.55, 4.313], [8.398, 5.551, 6.103]], "Ta": [[8.187, 9.924, 9.8], [0.392, 5.195, 4.398], [6.789, 9.28, 3.529], [3.309, 5.04, 5.596], [1.906, 3.608, 0.365], [9.239, 8.678, 6.427]]}}, "structure_relaxed_by_dft": {"cubic_cell_side_angstrom": 10.751, "positions_angstrom": {"O": [[8.093, 8.475, 2.538], [6.657, 2.932, 4.517], [0.601, 2.304, 10.609], [5.017, 0.3, 8.081], [4.419, 9.322, 10.091], [1.694, 0.117, 6.076], [6.899, 0.639, 9.819], [8.234, 9.457, 8.012], [1.52, 5.517, 5.889], [9.59, 0.446, 9.945], [6.911, 5.463, 5.478], [0.636, 1.56, 3.939], [10.541, 8.45, 5.07], [1.935, 9.426, 3.832], [8.593, 4.161, 6.861], [4.549, 5.251, 9.314], [0.977, 0.901, 8.45], [2.677, 9.675, 8.189], [9.448, 5.828, 4.805], [3.8, 4.053, 7.138], [3.342, 4.873, 0.838], [9.338, 8.853, 0.168], [6.949, 2.552, 1.936], [1.125, 6.823, 3.576], [6.998, 4.978, 2.917], [9.701, 2.604, 8.53], [0.053, 4.462, 2.554], [5.541, 9.118, 1.994], [7.273, 1.896, 7.55], [3.109, 1.101, 4.094], [8.877, 1.856, 3.565], [5.281, 2.719, 8.956], [8.674, 6.948, 6.879], [6.847, 8.718, 10.504], [2.239, 3.741, 4.327], [2.253, 2.576, 1.993], [0.04, 9.375, 7.475], [9.4, 1.577, 6.102], [6.677, 0.408, 3.525], [3.906, 9.644, 5.417], [4.9, 7.034, 0.541], [10.43, 3.565, 5.075], [4.703, 4.69, 4.336], [9.62, 6.61, 1.496], [10.646, 8.855, 2.429], [6.025, 4.628, 0.547], [8.061, 9.397, 5.157], [3.848, 6.834, 5.844], [4.948, 8.524, 7.488], [0.495, 4.938, 0.152], [8.667, 4.297, 0.928], [5.807, 8.166, 4.778], [2.78, 3.313, 9.522]], "Si": [[9.431, 8.197, 1.612], [7.173, 4.12, 1.537], [10.032, 2.078, 4.672], [4.626, 8.275, 5.909], [2.644, 10.467, 4.839], [6.129, 1.381, 8.599], [8.727, 2.572, 7.248], [4.695, 5.487, 0.177], [2.077, 2.264, 3.576], [5.4, 8.575, 0.433], [0.711, 8.383, 3.737], [10.048, 5.091, 1.249], [1.33, 10.351, 7.571], [10.599, 1.563, 9.396], [7.273, 1.914, 3.396], [4.272, 9.65, 8.495], [4.115, 3.802, 8.74], [6.306, 4.52, 4.311], [8.421, 5.555, 6.057]], "Ta": [[8.183, 9.925, 9.785], [0.394, 5.161, 4.339], [6.749, 9.27, 3.545], [3.316, 5.022, 5.626], [1.868, 3.626, 0.43], [9.237, 8.725, 6.438]]}}, "run_times": ["a learned potential's quench at 7 K/ps in LAMMPS, 4 melts to a run, 4 runs (396 to 403 atoms): 2,862 to 4,433 s each on 4 vCPUs (AMD EPYC, Intel Xeon).", "a learned potential's quench of 6 small cells in LAMMPS (82 atoms): 185 s on 4 vCPUs (Intel Xeon).", "r²SCAN relaxation, 6 runs (78 to 82 atoms): 28 to 66 s each on 16 vCPUs (AMD EPYC, Intel Xeon).", "r²SCAN single point, 6 runs (78 to 82 atoms): 5 to 11 s each on 16 vCPUs (AMD EPYC, Intel Xeon).", "HSE06 single point, 6 runs (78 to 82 atoms): 15 to 26 s each on 16 vCPUs (AMD EPYC, Intel Xeon)."]}